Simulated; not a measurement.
{"material": "P6₃/mmc MoS₂(0001) on P6₃/mmc LaSeF(0001)", "family": "junctions of semiconductors and insulators", "design": {"substrate": "LaSeF", "film": "MoS2", "fit": 1}, "method": "One abrupt interface between two stoichiometric slabs in vacuum, at 0 K, with the film strained to the substrate. Each crystal was relaxed beforehand in r²SCAN+rVV10 in VASP. The learned potential PET-MAD ranked its faces and endings, and with D3 chose the arrangement, and but for a ferromagnet set the film's thinning and inner displacements and each slab's far face, which DFT holds as they are. r²SCAN+rVV10 in our DFT code (PAW, 480 eV, dipole correction) relaxed up to 6 Å on each side of the interface, and the same atoms of each slab alone, for up to three pairs of endings. The values are those of the pair with the highest work of separation less what its two cuts cost in the potential. Band edges are those of the unstrained bulk crystals in HSE06, plus any spin–orbit shift from r²SCAN in VASP, lined up by the atoms' potentials in each slab's middle, and followed to the interface along any field there.", "check_against_measurements": {"summary": "The valence offsets were compared with published measurements on 103 pairs, whatever face was measured, and the conduction offsets on 40, many of them derived from measured gaps. They were 0.91 and 0.93 eV off (root mean square). Half of the valence offsets were within 0.38 eV, but 19 missed by over 1 eV, and the worst by 3.9 eV. Sorted afterwards, those with a face that is said to be made neutral by a partly filled plane, or with a warning of a field, did no better than predicting no change, and those with a gap of over 6 eV were about 1.2 eV off. The work and the dipole are unchecked. About a fifth of the library was added after this comparison: most of its magnets, ordered alloys and semimetals, every crystal of over 24 atoms, and those with Pr, Nd or a noble gas.", "properties": {"valence offset": {"bar": "missed, with a mean error in a change of 0.92 eV, against a bar of 0.35 and 1.76 for predicting no change", "least_change_taken_as_resolved": "0.95 eV"}, "conduction offset": {"bar": "missed, with a mean error in a change of 0.70 eV, against a bar of 0.35 and 1.42 for predicting no change", "least_change_taken_as_resolved": "0.95 eV"}}}, "known_limit": "Where a line on other endings gives only their values, their warnings weren't printed. Such an ending may have a field, charge in its bands, next to no gap or rearranged atoms, as about half of those in a test of junctions did.", "warnings": ["LaSeF's bare levels, and so the dipole, are those of its partly filled plane, and may be far from a real surface's.", "Nothing tests whether the two crystals would react, or whether this interface could be grown. Other faces, endings or oxygen contents can give very different values."], "substrate": {"formula": "LaSeF", "space_group": "P6_3/mmc", "lattice_lengths_A": [4.205, 4.205, 8.193], "face": "(0001)", "cells_in_the_ending": 2, "outer_planes_before_relaxing": "LaF, Se₂ at 2.0 Å", "hse06_gap_eV": 2.45, "spin_orbit_coupling_included": true, "bare_ionisation_energy_eV": 4.54, "bare_electron_affinity_eV": 2.1}, "film": {"formula": "MoS2", "space_group": "P6_3/mmc", "lattice_lengths_A": [3.175, 3.175, 12.402], "face": "(0001)", "cells_in_the_ending": 1, "outer_planes_before_relaxing": "S, Mo at 1.6 Å", "hse06_gap_eV": 1.45, "spin_orbit_coupling_included": true, "bare_ionisation_energy_eV": 5.74, "bare_electron_affinity_eV": 4.29}, "fit": "7 cells of MoS₂(0001) on 4 of LaSeF(0001), with [41-50] along [11-20], in 61.3 Å² and 144 atoms; the film is strained by +0.1% and +0.1% in the plane and +0.5% along its normal", "values": {"valence_offset_eV": -0.99, "conduction_offset_eV": -1.99, "work_of_separation_J_per_m2": 0.22, "shortest_distance_across_A": 2.81, "interface_dipole_eV": 0.21, "alignment": "staggered (type II), with the lower conduction edge in MoS₂ and the higher valence edge in LaSeF"}, "standard_errors": {}, "definitions": {"valence_offset_eV": "The film's valence edge less the substrate's.", "conduction_offset_eV": "The film's conduction edge less the substrate's.", "work_of_separation_J_per_m2": "The energy to part the interface into two relaxed slabs, with the film still strained.", "shortest_distance_across_A": "The shortest distance between an atom of the substrate and one of the film.", "interface_dipole_eV": "How far joining raises the film's levels against the substrate's, from where a common vacuum level puts them."}, "search": ["the learned potential PET-MAD, with D3's dispersion, relaxed 32 placings of 2 pairs of endings, and has a work of separation of 0.41 J/m² for this one", "LaSeF(0001) is made neutral by a partly filled outer plane, and ends, before relaxing and in 2 cells of its face, in LaF, Se₂ at 2.0 Å", "MoS₂ ends, before relaxing and in one cell of its face, in S, Mo at 1.6 Å"], "other_endings": ["in the same DFT with LaSeF ending in Se, La₂F₂ at 2.0 Å, which ranks 0.07 J/m² behind: valence offset +1.47 eV, conduction offset +0.47 eV, dipole +0.11 eV and work of separation 0.22 J/m²"], "bonding": "shortest distance across 2.81 Å (S–F, the film's atom first); contacts within 1.17 times their covalent radii and 0.7 Å of both atoms' shortest: S–La 1.6 per nm² at 3.38 Å", "structure": {"cell_A": [[-8.411, 0.0, 0.0], [4.205, -7.284, 0.0], [0.0, 0.0, 60.48]], "symbols": "La F Se Se La F La F Se Se La F La F Se Se La F La F Se Se La F La F Se Se La F La F Se Se La F La F Se Se La F La F Se Se La F La F Se Se La F La F Se Se La F S Mo S S Mo S S Mo S S Mo S S Mo S S Mo S S Mo S S Mo S S Mo S S Mo S S Mo S S Mo S S Mo S S Mo S S Mo S S Mo S S Mo S S Mo S S Mo S S Mo S S Mo S S Mo S S Mo S S Mo S S Mo S S Mo S S Mo S S Mo S", "substrate_atoms": 60, "positions_from_the_learned_potential_A": [[-2.31, -6.2, 8.54], [-3.64, -4.53, 7.43], [2.1, -3.64, 10.21], [-2.14, -3.66, 10.14], [-2.09, -1.21, 12.21], [-0.02, -2.44, 12.21], [-4.21, -4.86, 12.23], [-2.07, -6.06, 12.24], [2.1, -3.64, 14.28], [-2.1, -3.64, 14.28], [0.0, -2.43, 16.32], [-2.1, -1.21, 16.32], [-2.1, -6.07, 16.32], [-4.21, -4.86, 16.32], [2.1, -3.64, 18.37], [-2.1, -3.64, 18.37], [-2.1, -1.21, 20.42], [0.0, -2.43, 20.42], [-4.21, -4.86, 20.42], [-2.1, -6.07, 20.42], [2.1, -3.64, 22.47], [-2.1, -3.64, 22.47], [-0.01, -2.43, 24.62], [-2.07, -1.2, 24.5], [-2.09, -6.06, 24.54], [-4.23, -4.88, 24.48], [-6.27, -3.64, 26.62], [-2.12, -3.64, 26.48], [-3.94, -4.71, 28.32], [-2.24, -6.17, 28.96], [-4.42, -2.56, 8.54], [-5.74, -0.89, 7.43], [4.2, -7.28, 10.21], [-4.24, -0.02, 10.14], [0.01, -4.85, 12.21], [2.09, -6.08, 12.21], [-6.31, -1.22, 12.23], [-4.18, -2.41, 12.24], [0.0, 0.0, 14.28], [-4.21, -0.0, 14.28], [2.1, -6.07, 16.32], [0.0, -4.86, 16.32], [-4.21, -2.43, 16.32], [-6.31, -1.21, 16.32], [0.0, 0.0, 18.37], [-4.21, -0.0, 18.37], [0.0, -4.86, 20.42], [2.1, -6.07, 20.42], [-6.31, -1.21, 20.42], [-4.21, -2.43, 20.42], [0.0, 0.0, 22.47], [-4.21, -0.0, 22.47], [2.1, -6.07, 24.61], [0.03, -4.84, 24.5], [-4.2, -2.42, 24.54], [-6.35, -1.23, 24.51], [-4.19, -7.24, 26.65], [-4.2, -0.0, 26.46], [-6.07, -1.06, 28.24], [-4.51, -2.57, 29.04], [-4.3, -4.52, 53.05], [2.31, -4.18, 51.5], [-4.3, -4.52, 49.94], [2.31, -4.18, 46.89], [-4.3, -4.53, 45.34], [2.31, -4.18, 43.78], [-4.3, -4.53, 40.66], [2.31, -4.18, 39.11], [-4.3, -4.52, 37.55], [2.31, -4.18, 34.54], [-4.31, -4.53, 32.99], [2.31, -4.19, 31.42], [-1.29, -3.48, 53.05], [-3.09, -3.14, 51.5], [-1.29, -3.48, 49.94], [-3.09, -3.14, 46.89], [-1.29, -3.49, 45.34], [-3.09, -3.14, 43.78], [-1.29, -3.48, 40.66], [-3.1, -3.14, 39.11], [-1.29, -3.48, 37.55], [-3.09, -3.14, 34.54], [-1.27, -3.51, 32.99], [-3.06, -3.16, 31.45], [-3.69, -1.4, 53.05], [-5.5, -1.06, 51.5], [-3.7, -1.4, 49.94], [-5.5, -1.06, 46.89], [-3.7, -1.4, 45.34], [-5.5, -1.06, 43.78], [-3.7, -1.4, 40.66], [-5.5, -1.06, 39.11], [-3.7, -1.4, 37.55], [-5.49, -1.06, 34.52], [-3.68, -1.41, 32.98], [-5.5, -1.05, 31.45], [-6.7, -2.44, 53.05], [-0.09, -2.1, 51.5], [-6.7, -2.44, 49.94], [-0.09, -2.1, 46.89], [-6.7, -2.45, 45.34], [-0.09, -2.1, 43.78], [-6.7, -2.44, 40.66], [-0.09, -2.1, 39.11], [-6.7, -2.44, 37.55], [-0.08, -2.1, 34.54], [-6.7, -2.46, 32.98], [-0.09, -2.1, 31.43], [-0.69, -0.36, 53.05], [-2.49, -0.02, 51.5], [-0.69, -0.36, 49.94], [-2.49, -0.02, 46.89], [-0.69, -0.36, 45.34], [-2.49, -0.02, 43.78], [-0.69, -0.36, 40.66], [-2.49, -0.02, 39.11], [-0.69, -0.36, 37.55], [-2.5, -0.02, 34.54], [-0.71, -0.37, 32.99], [-2.5, -0.02, 31.42], [1.11, -5.56, 53.05], [-0.69, -5.22, 51.5], [1.11, -5.56, 49.94], [-0.69, -5.22, 46.89], [1.11, -5.57, 45.34], [-0.69, -5.22, 43.78], [1.11, -5.57, 40.66], [-0.69, -5.22, 39.11], [1.11, -5.56, 37.55], [-0.68, -5.23, 34.55], [1.11, -5.58, 32.98], [-0.68, -5.22, 31.44], [-1.89, -6.6, 53.05], [-3.69, -6.26, 51.5], [-1.89, -6.6, 49.94], [-3.69, -6.26, 46.89], [-1.89, -6.61, 45.34], [-3.7, -6.26, 43.78], [-1.89, -6.61, 40.66], [-3.7, -6.26, 39.11], [-1.89, -6.61, 37.55], [-3.7, -6.26, 34.54], [-1.89, -6.59, 32.99], [-3.72, -6.27, 31.45]], "relaxed_positions_A": [[-2.31, -6.2, 8.54], [-3.64, -4.53, 7.43], [2.1, -3.64, 10.21], [-2.14, -3.66, 10.14], [-2.09, -1.21, 12.21], [-0.02, -2.44, 12.21], [-4.21, -4.86, 12.23], [-2.07, -6.06, 12.24], [2.1, -3.64, 14.28], [-2.1, -3.64, 14.28], [0.0, -2.43, 16.32], [-2.1, -1.21, 16.32], [-2.1, -6.07, 16.32], [-4.21, -4.86, 16.32], [2.1, -3.64, 18.37], [-2.1, -3.64, 18.37], [-2.1, -1.21, 20.42], [0.0, -2.43, 20.42], [-4.21, -4.86, 20.42], [-2.1, -6.07, 20.42], [2.1, -3.64, 22.47], [-2.1, -3.64, 22.47], [0.0, -2.44, 24.52], [-2.07, -1.2, 24.51], [-2.08, -6.06, 24.51], [-4.21, -4.88, 24.53], [-6.28, -3.66, 26.6], [-2.07, -3.62, 26.52], [-3.96, -4.75, 28.19], [-2.35, -6.26, 29.07], [-4.42, -2.56, 8.54], [-5.74, -0.89, 7.43], [4.2, -7.28, 10.21], [-4.24, -0.02, 10.14], [0.01, -4.85, 12.21], [2.09, -6.08, 12.21], [-6.31, -1.22, 12.23], [-4.18, -2.41, 12.24], [0.0, 0.0, 14.28], [-4.21, 0.0, 14.28], [2.1, -6.07, 16.32], [0.0, -4.86, 16.32], [-4.21, -2.43, 16.32], [-6.31, -1.21, 16.32], [0.0, 0.0, 18.37], [-4.21, 0.0, 18.37], [0.0, -4.86, 20.42], [2.1, -6.07, 20.42], [-6.31, -1.21, 20.42], [-4.21, -2.43, 20.42], [0.0, 0.0, 22.47], [-4.21, 0.0, 22.47], [2.1, -6.07, 24.52], [0.03, -4.84, 24.51], [-4.18, -2.42, 24.5], [-6.33, -1.22, 24.55], [-4.2, -7.28, 26.63], [-4.16, 0.01, 26.51], [-6.07, -1.1, 28.16], [-4.67, -2.71, 29.18], [-4.31, -4.52, 53.2], [2.3, -4.18, 51.65], [-4.31, -4.52, 50.09], [2.3, -4.18, 47.04], [-4.31, -4.52, 45.49], [2.3, -4.18, 43.94], [-4.31, -4.52, 40.82], [2.3, -4.18, 39.26], [-4.31, -4.52, 37.7], [2.29, -4.18, 34.6], [-4.32, -4.52, 33.05], [2.29, -4.19, 31.49], [-1.3, -3.48, 53.2], [-3.1, -3.14, 51.65], [-1.3, -3.48, 50.09], [-3.1, -3.14, 47.04], [-1.3, -3.48, 45.49], [-3.11, -3.14, 43.94], [-1.3, -3.48, 40.82], [-3.11, -3.14, 39.26], [-1.31, -3.48, 37.7], [-3.11, -3.13, 34.6], [-1.3, -3.49, 33.05], [-3.09, -3.16, 31.5], [-3.71, -1.4, 53.2], [-5.51, -1.05, 51.65], [-3.71, -1.4, 50.09], [-5.51, -1.05, 47.04], [-3.71, -1.4, 45.49], [-5.51, -1.06, 43.94], [-3.71, -1.4, 40.82], [-5.51, -1.05, 39.26], [-3.71, -1.4, 37.7], [-5.51, -1.06, 34.58], [-3.71, -1.41, 33.03], [-5.52, -1.04, 31.49], [-6.71, -2.44, 53.2], [-0.1, -2.09, 51.65], [-6.71, -2.44, 50.09], [-0.1, -2.1, 47.04], [-6.71, -2.44, 45.49], [-0.1, -2.1, 43.94], [-6.71, -2.44, 40.82], [-0.1, -2.09, 39.26], [-6.71, -2.44, 37.7], [-0.1, -2.1, 34.6], [-6.72, -2.45, 33.03], [-0.11, -2.1, 31.48], [-0.7, -0.36, 53.2], [-2.5, -0.01, 51.65], [-0.7, -0.36, 50.09], [-2.5, -0.01, 47.04], [-0.7, -0.36, 45.49], [-2.5, -0.02, 43.94], [-0.7, -0.36, 40.82], [-2.51, -0.01, 39.26], [-0.7, -0.36, 37.7], [-2.52, -0.03, 34.6], [-0.72, -0.37, 33.05], [-2.51, -0.02, 31.48], [1.1, -5.56, 53.2], [-0.7, -5.22, 51.65], [1.1, -5.56, 50.09], [-0.7, -5.22, 47.04], [1.1, -5.56, 45.49], [-0.7, -5.22, 43.94], [1.1, -5.56, 40.82], [-0.7, -5.22, 39.26], [1.1, -5.56, 37.7], [-0.71, -5.23, 34.6], [1.09, -5.57, 33.05], [-0.71, -5.22, 31.49], [-1.9, -6.6, 53.2], [-3.71, -6.26, 51.65], [-1.9, -6.6, 50.09], [-3.71, -6.26, 47.04], [-1.9, -6.61, 45.49], [-3.71, -6.26, 43.94], [-1.9, -6.6, 40.82], [-3.71, -6.26, 39.26], [-1.91, -6.6, 37.7], [-3.72, -6.26, 34.6], [-1.92, -6.6, 33.04], [-3.74, -6.26, 31.51]], "largest_force_eV_per_A": 0.04}, "run_times": ["structure search with the learned potential PET-MAD and D3 (144 atoms): 187 s on 16 vCPUs (AMD EPYC).", "r²SCAN+rVV10 potentials and edges of a bulk crystal in our DFT code, 2 runs (6 atoms): 5 to 6 s each on 16 vCPUs (AMD EPYC, Intel Xeon).", "HSE06 band edges of a bulk crystal in our DFT code, 2 runs (6 atoms): 6 to 10 s each on 16 vCPUs (AMD EPYC).", "r²SCAN+rVV10 relaxation of a slab in our DFT code, 5 runs (60 to 144 atoms): 32 to 667 s each on 16 vCPUs (AMD EPYC, Intel Xeon).", "r²SCAN+rVV10 single point of a slab in our DFT code, 5 runs (60 to 144 atoms): 49 to 917 s each on 16 vCPUs (AMD EPYC, Intel Xeon)."]}